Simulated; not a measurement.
{"reaction": "Ta(OH)Br4 + H2O → Ta(OH)2Br3 + HBr", "what": "Protolysis in the gas: the OH of H2O takes the place of Br on Ta, and that leaves with its H.", "about": "One reaction of two uncharged molecules in the gas. The first is a precursor for atomic layer or chemical vapour deposition, a fragment of one or the product of its earlier exchanges, and the other a co-reactant, etchant, by-product or radical that it may meet. Such reactions run where doses overlap, and are only analogues of those on a surface. The reaction was listed by rule, so the same pair may react faster in another way, and its molecules may never have been made. Each is taken as a monomer, though some, such as BH3 and many of Al's, dimerise. Formulas show which atoms are joined, and no multiple bonds.", "method": {"program": "PySCF 2.15.1, in Gaussian basis sets with density fitting. Elements beyond Kr have scalar-relativistic core potentials, and lighter ones no relativity.", "search": "The learned potential OrbMol-v2 searched each molecule's shapes, conformers and spins. It sought the path from random guesses with the bonds half made, and by drawing the free molecules together, and followed each saddle down on both sides. Isomers of one complex are taken to interconvert freely.", "structures": "The lowest few forms of each molecule and the lowest path's saddles were relaxed in ωB97X-D3(BJ), in def2-TZVP with def2-SVP on C and H. So were that path's intermediates, and the reactants' complex and the deepest one where the potential binds them by over 34 kJ/mol, in one whole spin. That functional also gave the harmonic vibrations (by finite differences), the dipoles, the Mayer bond orders and the Hirshfeld charges, whose free atoms are spherical, spin-restricted Hartree–Fock ones.", "energies": "Single points on those structures in def2-TZVPD, with no counterpoise correction. ωB97M-V is the main method, and each molecule has the spin that is lowest in it. Open shells are unrestricted, and so is a singlet saddle, pair's complex or molecule with a partly filled d shell, where ωB97X-D3(BJ) finds that lower. Those states were tested for stability only in that functional, from which the others start. The d⁰ molecules of Cr, Ru and Os were tested too, unless a doubt says otherwise, but are taken as open shells only where all four functionals prefer that by 8 kJ/mol or more, since exact exchange favours it. Other singlet molecules are restricted and untested. r²SCAN has no exact exchange, and usually puts barriers too low. Spin–orbit coupling is left out, but for the levels of free O, OH and halogen atoms, which are from separate first-order PBE0 runs in our DFT code.", "CCSD(T)": "On restricted Hartree–Fock orbitals with a frozen core, in def2-TZVPP, plus MP2's change on going to def2-QZVPP. It isn't extrapolated to a complete basis. Transition metals' outer s and p shells, and the d shells of Ga to Br and In to I, are correlated in these valence bases with no counterpoise correction, which overbinds their saddles and complexes (by up to 26 kJ/mol, or 39%, in a few tests in MP2).", "thermal_terms": "Ideal gases at 1 bar, of rigid rotors with unscaled harmonic vibrations, each in one conformer. The entropy of modes under about 100 cm⁻¹ is damped by Grimme's formula. All the methods share these terms.", "rates": "Transition-state theory from the free reactants over each saddle, with Eckart's tunnelling. That is in series with their meeting, as hard spheres 5 Å across, and with the products' parting, by detailed balance with such a meeting (or for a single product, with its falling apart at kT/h). They're forward rates, in the limit of high pressure, with any complex in a steady state. An error of 10 kJ/mol changes one eightfold at 300 °C. The shared entropies' error can be tenfold too, and isn't in the spread."}, "known_errors": ["Against measurements on small molecules, ωB97M-V missed three of our five marks. Its reaction enthalpies are off by 7 kJ/mol on average (8%) in 27 cases with no transition metal, which passed, and by 20 (24%) in 14 with one, which missed. Its 16 rates of abstraction are off threefold on average, which passed. Its 12 other rates are off twentyfold, and their changes between like cases by 106%, which missed. The worst are its only two of transition metals: Ti(NMe2)4 with NH3 is ten million times too slow, for no known reason, and Fe(CO)4 with H2, which changes spin, 20,000 times too fast. Its 20 activation energies are off by 7 kJ/mol (42%), which missed. In that order CCSD(T), which lacks that Ti case, is off by 6%, 16%, elevenfold, eightfold and 21%. Four more cases have no calculated rate. Nearly all the rates are of silanes and germanes, and none is of Mo, W, Ru, Rh or Ir, nor of an exchange between centres, a silylation, an addition to an oxo or a transfer of O.", "In 47 random cases with a rate, most of them small, a separate search from other random starts gave one over ten times higher in 1 (2%), by 300,000 times, and over ten times lower in 2.", "DFT refines only the potential's lowest saddle for a stage, unless that fails. "], "molecules": {"Ta(OH)Br4": {"spin": "singlet", "reacting_bonds": ["Ta–Br 2.43 Å, order 1.20"], "charges_e": ["Ta +0.59"], "dipole_D": 1.47, "symmetry_number": 1}, "H2O": {"spin": "singlet", "reacting_bonds": ["H–O 0.96 Å, order 1.00"], "dipole_D": 2.05, "symmetry_number": 2}, "Ta(OH)2Br3": {"spin": "singlet", "reacting_bonds": ["Ta–O 1.88 Å, order 1.25"], "charges_e": ["Ta +0.64"], "dipole_D": 0.76, "symmetry_number": 2}, "HBr": {"spin": "singlet", "reacting_bonds": ["H–Br 1.42 Å, order 0.99"], "dipole_D": 0.95, "symmetry_number": 1}}, "reaction_enthalpy_at_298_K_kJ_mol": {"ωB97M-V": -16.2, "PW6B95-D3(BJ)": -5.6, "PBE0-D3(BJ)": -3.4, "r²SCAN-D4": -12.7, "CCSD(T)": -8.7, "range": "12.8 kJ/mol, 137% of their mean size", "signs": "agree"}, "of_which_zero_point_kJ_mol": -5.9, "reaction_entropy_at_298_K_J_mol_K": -8.2, "ωB97M-V_reaction_free_energy_at_1_bar_kJ_mol": {"100 °C": -13.4, "200 °C": -13.2, "300 °C": -13.2, "400 °C": -13.3}, "paths": [{"whole_spin": "singlet", "tries": 264, "path": "The lowest found. A lower one may exist.", "stages": [{"saddle_between": "the reactants' complex and the products' complex, by descents in DFT", "imaginary_mode_cm-1": "498i", "enthalpy_over_the_free_reactants_at_298_K_kJ_mol": {"ωB97M-V": -1.6, "PW6B95-D3(BJ)": 4.2, "PBE0-D3(BJ)": 1.1, "r²SCAN-D4": -8.4, "CCSD(T)": 0.3, "range": "12.6 kJ/mol, of values near zero", "signs": "differ"}, "of_which_zero_point_kJ_mol": -4.6, "entropy_at_298_K_J_mol_K": -154.3, "parting": ["Ta–Br 2.93 Å, order 0.41", "H–O 1.49 Å, order 0.19"], "forming": ["Ta–O 2.01 Å, order 0.89", "H–Br 1.53 Å, order 0.73"], "charge_on_the_first_reactants_atoms_e": 0.01, "structure_Å": "Ta 0.00 0.00 0.00; Br 1.28 -2.02 -0.31; Br 1.92 1.52 0.19; Br -2.24 -1.06 -0.46; Br -1.52 2.50 0.00; O -0.39 -0.04 1.81; H -1.08 0.14 2.45; O -0.23 0.70 -1.86; H -0.87 0.24 -2.43; H -0.95 1.88 -1.28"}], "lowest_complexes_found": [{"what": "the reactants' complex", "enthalpy_over_the_free_reactants_at_298_K_kJ_mol": {"ωB97M-V": -80.6, "PW6B95-D3(BJ)": -73.0, "PBE0-D3(BJ)": -71.0, "r²SCAN-D4": -72.2, "range": "9.6 kJ/mol, 13% of their mean size", "signs": "agree"}, "entropy_at_298_K_J_mol_K": -136.8, "parting": ["Ta–Br 2.49 Å, order 1.04", "H–O 0.97 Å, order 0.94"], "forming": ["Ta–O 2.29 Å, order 0.41", "H–Br 2.78 Å, order 0.00"], "charge_on_the_first_reactants_atoms_e": -0.22}]}], "rates": {"°C": [100, 200, 300, 400], "log10_rate_constant_cm3_per_molecule_and_s": {"ωB97M-V": [-14.2, -14.1, -14.0, -13.9], "PW6B95-D3(BJ)": [-15.0, -14.7, -14.5, -14.3], "PBE0-D3(BJ)": [-14.6, -14.4, -14.2, -14.1], "r²SCAN-D4": [-13.3, -13.4, -13.4, -13.4], "CCSD(T)": [-14.5, -14.3, -14.2, -14.0], "range": [1.7, 1.3, 1.1, 0.9]}, "ωB97M-V_log10_chance_per_collision": [-4.9, -4.9, -4.8, -4.7], "ωB97M-V_limited_at_300_°C_by": "a saddle", "ωB97M-V_tunnelling_factor_at_the_highest_saddle": [1.2, 1.1, 1.1, 1.1]}, "run_times": ["search over shapes, conformers and spins, with the learned potential OrbMol-v2, 4 runs (2 to 8 atoms): 13 to 37 s each on 4 vCPUs (AMD EPYC, Intel Xeon).", "ωB97X-D3(BJ) relaxations and vibrations, and single points in four functionals, in PySCF, 2 runs (7 to 8 atoms): 2,816 to 3,523 s each on 8 vCPUs (AMD EPYC).", "ωB97X-D3(BJ) relaxations and vibrations, and single points in four functionals, in PySCF, 2 runs (2 to 3 atoms): 10 to 18 s each on 4 vCPUs (AMD EPYC).", "search for a reaction's path, with the learned potential OrbMol-v2, 2 runs (10 atoms): 235 to 426 s each on 16 vCPUs (AMD EPYC).", "ωB97X-D3(BJ) saddle search and vibrations, and single points in four functionals, in PySCF (10 atoms): 4,366 s on 16 vCPUs (AMD EPYC).", "ωB97X-D3(BJ) relaxation of a complex, its vibrations, and single points in four functionals, in PySCF (10 atoms): 1,222 s on 16 vCPUs (AMD EPYC).", "CCSD(T) in a triple-zeta basis, and MP2 in that and a quadruple-zeta one, in PySCF (10 atoms): 3,812 s on 32 vCPUs (AMD EPYC).", "CCSD(T) in a triple-zeta basis, and MP2 in that and a quadruple-zeta one, in PySCF, 2 runs (7 to 8 atoms): 2,535 to 3,466 s each on 16 vCPUs (AMD EPYC).", "CCSD(T) in a triple-zeta basis, and MP2 in that and a quadruple-zeta one, in PySCF, 2 runs (2 to 3 atoms): 5 to 6 s each on 4 vCPUs (AMD EPYC)."]}